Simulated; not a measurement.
{"formula": "Li2H4TeO6", "space_group": "C2/c", "property": "band gap", "method": {"name": "HSE06, without phonons or spin–orbit coupling, but for the values that name the coupling", "program": "dft", "known_error": "In our tests on crystals other than halides to which it gave 4 to 6 eV, HSE06 missed 14 measured band gaps by 0.4 eV on average, nearly always too narrow, and 28 edges of absorption by as much, either way."}, "notes": ["HSE06's band edges were sought on its k-mesh, at points where the ground state's bands lie at or near their edges, and where its own levels pointed to a narrower gap. So a place that symmetry doesn't fix is usually taken from those bands, and is only rough.", "The change that spin–orbit coupling makes to the gap is from HSE06 made self-consistent with it.", "Coordinates of k are in the reciprocal axes of the conventional cell."], "values": {"band_gap_eV": 5.09, "gap_type": "indirect", "valence_top_at": "near k = (0.15, 0.99, 0.24)", "conduction_bottom_at": "Γ", "least_direct_gap_eV": 5.14, "least_direct_gap_at": "Γ", "band_gap_with_spin_orbit_eV": 5.09, "least_direct_gap_with_spin_orbit_eV": 5.15}, "structure": {"cell": {"a": 5.279, "b": 9.152, "c": 8.888, "beta": 94.55}, "sites": [["Li", "4e", 0, 0.1358, 0.25], ["Li", "4e", 0, 0.7937, 0.25], ["H", "8f", 0.0625, 0.3255, 0.0259], ["H", "8f", 0.2074, 0.0615, 0.5248], ["Te", "4e", 0, 0.4744, 0.25], ["O", "8f", 0.1316, 0.312, 0.132], ["O", "8f", 0.1404, 0.3843, 0.6297], ["O", "8f", 0.1722, 0.041, 0.6313]], "relaxed_in": "r²SCAN+rVV10", "starting_structure": "a guess, made by putting other elements into another crystal's structure, and relaxing or resizing it with learned potentials"}, "ground_state": {"method": "r²SCAN+rVV10", "program": "dft", "energy_above_hull_meV_per_atom": 0, "band_gap_eV": 3.87, "band_gap_with_spin_orbit_eV": 3.87, "magnetic_order": "none"}, "run_times": {"this_property": ["HSE06 single point with band energies, 2 runs (26 atoms, 24 k-points, bands at 1 k-point): 13 to 18 s each on 16 vCPUs (Intel Xeon).", "HSE06+SOC single point with band energies (26 atoms, 24 k-points, bands at 1 k-point): 1.9 min on 16 vCPUs (Intel Xeon).", "Together these used 39 vCPU-minutes."]}}